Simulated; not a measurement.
{"material": "Im-3m K(110) on R-3m CuInO₂(01-12)", "family": "metals on semiconductors and insulators", "design": {"substrate": "CuInO2", "film": "K", "fit": 1}, "method": "One abrupt interface between two stoichiometric slabs in vacuum, at 0 K, with the film strained to the substrate. Indices are on the axes of each space group's standard setting. Each crystal was relaxed beforehand in r²SCAN+rVV10 in VASP. The learned potential PET-MAD ranked its faces and endings, and with D3 chose the arrangement, and but for magnetic metals and some other magnets set the film's thinning and inner displacements and each slab's far face, which DFT holds as they are. r²SCAN+rVV10 in our DFT code (PAW, 480 eV, dipole correction) relaxed up to 6 Å on each side of the interface, and the same atoms of each slab alone, for up to three pairs of endings. The values are those of the pair with the highest work of separation less the cost of its two cuts, which is the potential's less what the bare slabs gain in DFT. Band edges are those of the unstrained bulk crystals in HSE06, plus any spin–orbit shift from r²SCAN in VASP, lined up by the atoms' potentials in each slab's middle, and followed to the interface along any field there.", "check_against_measurements": {"summary": "The barriers were compared with published measurements on 249 pairs, whatever face was measured and with a pair's two barriers related by its measured gap, and were 0.45 eV off for electrons and 0.53 for holes (root mean square), with the largest misses on wide gaps. Their differences between two substrates under one metal beat predicting none, though for electrons only narrowly without the gaps of over 5 eV, but those between two metals on one substrate didn't: they were 0.44 eV off against 0.38, though 70% of those measured at 0.2 eV or more had the right sign. The works were compared with those of 62 pairs, mostly from liquid drops on ceramics or glass and then raised by 28% (the median by which the solid metals' calculated surface energies exceed their liquids' measured surface tensions), and were 0.76 J/m² too high on average, most of all on nitrides, SiC and diamond, and their differences were worse than predicting none (1.04 against 0.54 J/m²). The dipole is unchecked. Where two metals' barriers were calculated to differ by 0.65 eV or more, the measured difference was typically a third of that, so a ranking of metals is the calculation's, and may not hold in real contacts. The 25 electron barriers that were calculated at 0.6 eV or less, with 1.5 eV or more for holes, were 0.5 eV too low on average. About a fifth of the library was added after this comparison: most of its magnets, ordered alloys and semimetals, every crystal of over 24 atoms, and those with Pr, Nd or a noble gas. Eleven electron barriers with those metals, seven of them Cr's, were then 0.77 eV off, or 0.43 without Cr on BN, which was 2.2 eV too low. Three more were stopped unfinished.", "properties": {"electron barrier": {"bar": "missed, with an error in a change of substrate of 0.63 eV, against a bar of 0.40 and 1.31 for predicting no change", "least_change_taken_as_resolved": "0.65 eV"}, "hole barrier": {"bar": "missed, with an error in a change of substrate of 0.80 eV, against a bar of 0.40 and 1.71 for predicting no change", "least_change_taken_as_resolved": "0.8 eV"}}, "failed": {"a barrier's change between two metals on one substrate": "an error of 0.44 eV, against a bar of 0.40 and 0.38 for predicting no change", "work of separation": "an error in a change of 1.04 J/m², against a bar of 0.45 and 0.54 for predicting no change"}}, "known_limit": "Against measurements of liquid metals on crystals with a gap, this method's works of separation did worse than predicting no change. They are those of ideal, clean faces, and can be many times the measured ones, above all on diamond, SiC and nitrides. Our DFT code often warns that a k-mesh, which is shifted off Γ, lacks the crystal's symmetry. For 107 bulk crystals with that warning, the HSE06 gaps were within 0.1 eV of VASP's. Its effect on the slabs is untested.", "warnings": ["Nothing tests how far the two crystals would react in time, or whether this interface could be grown. Other faces, endings or oxygen contents can give very different values."], "caution": "Some of these results are doubtful; see the notes after them.", "substrate": {"formula": "CuInO2", "space_group": "R-3m", "lattice_lengths_A": [3.299, 3.299, 17.358], "face": "(01-12)", "cells_in_the_ending": 1, "outer_planes_before_relaxing": "O, CuIn at 0.6 Å, O at 1.1 Å, O at 2.7 Å", "on_the_relaxed_bare_face": "each element's outermost atom lies at a depth of 0.0 Å for O, 0.6 Å for Cu and 0.6 Å for In", "hse06_gap_eV": 1.69, "r2scan_rvv10_gap_without_spin_orbit_coupling_eV": 0.66, "spin_orbit_coupling_included": true, "bare_ionisation_energy_eV": 5.67, "bare_electron_affinity_eV": 3.98}, "film": {"formula": "K", "space_group": "Im-3m", "lattice_lengths_A": [5.304, 5.304, 5.304], "face": "(110)", "cells_in_the_ending": 1, "outer_planes_before_relaxing": "K, K at 3.8 Å", "note": "The lattice lengths are the unstrained crystal's, and the bare levels the strained film's.", "bare_work_function_eV": 2.43}, "fit": "5 cells of K(110) on 5 of CuInO₂(01-12), with [1-1-3] along [4-3-11], in 100.5 Å² and 200 atoms; the film is strained by +4.0% and −2.9% in the plane and +0.0% along its normal", "values": {"electron_barrier_eV": 0.13, "hole_barrier_eV": 1.56, "work_of_separation_J_per_m2": 0.86, "shortest_distance_across_A": 2.54, "interface_dipole_eV": -1.68}, "standard_errors": {"electron_barrier_eV": 0.2, "hole_barrier_eV": 0.2, "interface_dipole_eV": 0.2}, "definitions": {"electron_barrier_eV": "The substrate's conduction edge less the Fermi level.", "hole_barrier_eV": "The Fermi level less the substrate's valence edge.", "work_of_separation_J_per_m2": "The energy to part the interface into two relaxed slabs, with the film still strained.", "shortest_distance_across_A": "The shortest distance between an atom of the substrate and one of the film.", "interface_dipole_eV": "How far joining raises the film's levels against the substrate's, from where a common vacuum level puts them.", "standard_errors": "Rough allowances for tied endings, a field in a slab, charge in r²SCAN's bands or a semimetal's gap on the k-mesh. They aren't statistical, and leave out the method's own error."}, "search": ["the learned potential PET-MAD, with D3's dispersion, relaxed 32 placings, and has a work of separation of 0.81 J/m² for this one", "CuInO₂ ends, before relaxing and in one cell of its face, in O, CuIn at 0.6 Å, O at 1.1 Å, O at 2.7 Å"], "other_endings": [], "bonding": "shortest distance across 2.54 Å (K–O, the film's atom first); contacts within 1.17 times their covalent radii and 0.7 Å of both atoms' shortest: K–O 9.0 per nm² at 2.54–3.05 Å, K–Cu 4.0 per nm² at 3.01–3.13 Å, K–In 3.0 per nm² at 3.24–3.40 Å", "structure": {"cell_A": [[-6.599, 6.091, 0.0], [-9.898, -6.091, 0.0], [0.0, 0.0, 50.4]], "symbols": "O Cu In O O Cu In O O Cu In O O Cu In O O Cu In O O Cu In O O Cu In O O Cu In O O Cu In O O Cu In O O Cu In O O Cu In O O Cu In O O Cu In O O Cu In O O Cu In O O Cu In O O Cu In O O Cu In O O Cu In O O Cu In O O Cu In O O Cu In O O Cu In O O Cu In O O Cu In O O Cu In O O Cu In O O Cu In O O Cu In O O Cu In O O Cu In O O Cu In O O Cu In O O Cu In O O Cu In O O Cu In O O Cu In O O Cu In O O Cu In O O Cu In O O Cu In O O Cu In O O Cu In O O Cu In O K K K K K K K K K K K K K K K K K K K K", "substrate_atoms": 180, "positions_from_the_learned_potential_A": [[-9.9, 0.64, 7.1], [-3.3, -1.09, 7.7], [-11.55, 1.77, 7.7], [-9.9, 3.21, 8.12], [-11.55, 1.6, 9.85], [-4.95, -0.14, 10.41], [-9.9, 2.92, 10.31], [-4.95, -1.89, 10.91], [-9.9, 2.47, 12.46], [-9.9, 0.73, 13.03], [-4.95, -2.32, 13.03], [-3.3, -1.01, 13.61], [-4.95, -2.73, 15.17], [-11.55, 1.62, 15.75], [-3.3, -1.42, 15.75], [-4.95, -0.12, 16.32], [-3.3, -1.83, 17.89], [-9.9, 2.52, 18.46], [-4.95, -0.53, 18.46], [-9.9, 0.78, 19.03], [-4.95, -0.94, 20.6], [-4.95, -2.68, 21.17], [-9.9, 0.37, 21.17], [-11.55, 1.67, 21.75], [-3.3, -0.05, 23.32], [-3.3, -1.79, 23.89], [-11.55, 1.26, 23.89], [-6.6, -3.53, 24.46], [-11.54, 0.87, 26.04], [-4.97, -0.97, 26.7], [-9.93, 2.2, 26.65], [-4.96, -2.67, 27.38], [-9.67, 1.78, 28.81], [-13.49, -0.09, 29.03], [-11.7, 2.67, 29.76], [-6.88, -1.62, 30.07], [-6.6, 0.64, 7.1], [-6.6, 5.0, 7.7], [-8.25, 1.77, 7.7], [-6.6, 3.21, 8.12], [-8.25, 1.6, 9.85], [-1.65, -0.14, 10.41], [-6.6, 2.92, 10.31], [-8.25, 4.2, 10.91], [-6.6, 2.47, 12.46], [-6.6, 0.73, 13.03], [-8.25, 3.78, 13.03], [-6.6, 5.08, 13.61], [-8.25, 3.36, 15.17], [-8.25, 1.62, 15.75], [-6.6, 4.67, 15.75], [-1.65, -0.12, 16.32], [-6.6, 4.26, 17.89], [-6.6, 2.52, 18.46], [-1.65, -0.53, 18.46], [-6.6, 0.78, 19.03], [-1.65, -0.94, 20.6], [-8.25, 3.41, 21.17], [-6.6, 0.37, 21.17], [-8.25, 1.67, 21.75], [-6.6, 6.04, 23.32], [-6.6, 4.3, 23.89], [-8.25, 1.26, 23.89], [-9.9, 2.57, 24.46], [-8.28, 0.89, 26.03], [-1.56, -0.87, 26.55], [-6.59, 2.09, 26.59], [-8.2, 3.48, 27.06], [-6.6, 1.79, 28.79], [-9.72, 0.01, 29.33], [-8.19, 3.34, 29.16], [-2.71, -1.5, 30.42], [-3.3, 0.64, 7.1], [-13.2, -1.09, 7.7], [-4.95, 1.77, 7.7], [-13.2, -2.88, 8.12], [-4.95, 1.6, 9.85], [-14.84, -0.14, 10.41], [-3.3, 2.92, 10.31], [-4.95, 4.2, 10.91], [-3.3, 2.47, 12.46], [-3.3, 0.73, 13.03], [-4.95, 3.78, 13.03], [-13.2, -1.01, 13.61], [-4.95, 3.36, 15.17], [-4.95, 1.62, 15.75], [-13.2, -1.42, 15.75], [-14.85, -0.12, 16.32], [-13.2, -1.83, 17.89], [-3.3, 2.52, 18.46], [-14.85, -0.53, 18.46], [-3.3, 0.78, 19.03], [-14.85, -0.94, 20.6], [-4.95, 3.41, 21.17], [-3.3, 0.37, 21.17], [-4.95, 1.67, 21.75], [-13.2, -0.05, 23.32], [-13.2, -1.79, 23.89], [-4.95, 1.26, 23.89], [-6.6, 2.57, 24.46], [-4.95, 0.77, 26.05], [-14.85, -0.89, 26.62], [-3.31, 2.09, 26.58], [-4.93, 3.42, 27.1], [-3.24, 1.73, 28.78], [-6.93, 0.04, 29.28], [-4.91, 3.11, 29.22], [-6.43, 4.42, 29.77], [-9.9, -5.45, 7.1], [-9.9, -1.09, 7.7], [-11.55, -4.32, 7.7], [-9.9, -2.88, 8.12], [-11.55, -4.5, 9.85], [-11.55, -0.14, 10.41], [-9.9, -3.17, 10.31], [-11.55, -1.89, 10.91], [-9.9, -3.62, 12.46], [-9.9, -5.36, 13.03], [-11.55, -2.32, 13.03], [-9.9, -1.01, 13.61], [-11.55, -2.73, 15.17], [-11.55, -4.47, 15.75], [-9.9, -1.42, 15.75], [-11.55, -0.12, 16.32], [-9.9, -1.83, 17.89], [-9.9, -3.57, 18.46], [-11.55, -0.53, 18.46], [-9.9, -5.31, 19.03], [-11.55, -0.94, 20.6], [-11.55, -2.68, 21.17], [-9.9, -5.73, 21.17], [-11.55, -4.42, 21.75], [-9.9, -0.05, 23.32], [-9.9, -1.79, 23.89], [-1.65, 1.26, 23.89], [-3.3, 2.57, 24.46], [-1.64, 0.85, 26.02], [-11.58, -0.89, 26.52], [-9.89, -3.94, 26.56], [-11.57, -2.63, 27.07], [-9.9, -4.24, 28.75], [-2.86, 0.04, 29.42], [-11.55, -2.87, 29.18], [-13.21, -1.74, 29.86], [-13.2, 0.64, 7.1], [-6.6, -1.09, 7.7], [-8.25, -4.32, 7.7], [-6.6, -2.88, 8.12], [-8.25, -4.5, 9.85], [-8.25, -0.14, 10.41], [-6.6, -3.17, 10.31], [-8.25, -1.89, 10.91], [-6.6, -3.62, 12.46], [-13.2, 0.73, 13.03], [-8.25, -2.32, 13.03], [-6.6, -1.01, 13.61], [-8.25, -2.73, 15.17], [-8.25, -4.47, 15.75], [-6.6, -1.42, 15.75], [-8.25, -0.12, 16.32], [-6.6, -1.83, 17.89], [-6.6, -3.57, 18.46], [-8.25, -0.53, 18.46], [-13.2, 0.78, 19.03], [-8.25, -0.94, 20.6], [-8.25, -2.68, 21.17], [-13.2, 0.37, 21.17], [-8.25, -4.42, 21.75], [-6.6, -0.05, 23.32], [-6.6, -1.79, 23.89], [-8.25, -4.83, 23.89], [-9.9, -3.53, 24.46], [-14.83, 0.85, 26.03], [-8.28, -0.85, 26.52], [-6.57, -3.9, 26.6], [-8.28, -2.59, 27.02], [-13.45, 1.72, 28.7], [-16.31, -0.01, 28.92], [-8.3, -2.79, 29.12], [-9.98, -1.7, 30.04], [-14.17, 0.78, 43.3], [-8.56, -2.87, 39.56], [-14.28, 0.82, 35.75], [-8.38, -1.95, 32.25], [-6.91, 3.22, 43.3], [-1.3, -0.43, 39.56], [-6.62, 2.97, 35.67], [-0.6, -0.34, 31.85], [-9.55, -0.43, 43.3], [-10.54, 2.0, 39.56], [-9.69, -0.3, 36.07], [-9.27, 2.45, 32.13], [-2.29, 2.0, 43.3], [-13.18, -1.65, 39.56], [-2.24, 2.04, 35.39], [-12.09, -0.54, 31.83], [-4.93, -1.65, 43.3], [-5.92, 0.79, 39.56], [-4.91, -1.69, 35.92], [-4.93, -0.46, 31.59]], "relaxed_positions_A": [[-9.9, 0.64, 7.1], [-3.3, -1.09, 7.7], [-11.55, 1.77, 7.7], [-9.9, 3.21, 8.12], [-11.55, 1.6, 9.85], [-4.95, -0.14, 10.41], [-9.9, 2.92, 10.31], [-4.95, -1.89, 10.91], [-9.9, 2.47, 12.46], [-9.9, 0.73, 13.03], [-4.95, -2.32, 13.03], [-3.3, -1.01, 13.61], [-4.95, -2.73, 15.17], [-11.55, 1.62, 15.75], [-3.3, -1.42, 15.75], [-4.95, -0.12, 16.32], [-3.3, -1.83, 17.89], [-9.9, 2.52, 18.46], [-4.95, -0.53, 18.46], [-9.9, 0.78, 19.03], [-4.95, -0.94, 20.6], [-4.95, -2.68, 21.17], [-9.9, 0.37, 21.17], [-11.55, 1.67, 21.75], [-3.3, -0.05, 23.32], [-3.3, -1.79, 23.89], [-11.55, 1.26, 23.89], [-6.6, -3.53, 24.46], [-11.54, 0.87, 26.04], [-4.96, -0.95, 26.7], [-9.92, 2.19, 26.65], [-4.96, -2.66, 27.37], [-9.7, 1.77, 28.8], [-13.46, -0.08, 29.04], [-11.7, 2.76, 29.68], [-6.82, -1.65, 30.01], [-6.6, 0.64, 7.1], [-6.6, 5.0, 7.7], [-8.25, 1.77, 7.7], [-6.6, 3.21, 8.12], [-8.25, 1.6, 9.85], [-1.65, -0.14, 10.41], [-6.6, 2.92, 10.31], [-8.25, 4.2, 10.91], [-6.6, 2.47, 12.46], [-6.6, 0.73, 13.03], [-8.25, 3.78, 13.03], [-6.6, 5.08, 13.61], [-8.25, 3.36, 15.17], [-8.25, 1.62, 15.75], [-6.6, 4.67, 15.75], [-1.65, -0.12, 16.32], [-6.6, 4.26, 17.89], [-6.6, 2.52, 18.46], [-1.65, -0.53, 18.46], [-6.6, 0.78, 19.03], [-1.65, -0.94, 20.6], [-8.25, 3.41, 21.17], [-6.6, 0.37, 21.17], [-8.25, 1.67, 21.75], [-6.6, 6.04, 23.32], [-6.6, 4.3, 23.89], [-8.25, 1.26, 23.89], [-9.9, 2.57, 24.46], [-8.27, 0.89, 26.02], [-1.61, -0.88, 26.51], [-6.58, 2.12, 26.59], [-8.22, 3.49, 27.05], [-6.62, 1.77, 28.78], [-9.73, 0.01, 29.33], [-8.18, 3.31, 29.16], [-2.76, -1.56, 30.38], [-3.3, 0.64, 7.1], [-13.2, -1.09, 7.7], [-4.95, 1.77, 7.7], [-13.2, -2.88, 8.12], [-4.95, 1.6, 9.85], [-14.84, -0.14, 10.41], [-3.3, 2.92, 10.31], [-4.95, 4.2, 10.91], [-3.3, 2.47, 12.46], [-3.3, 0.73, 13.03], [-4.95, 3.78, 13.03], [-13.2, -1.01, 13.61], [-4.95, 3.36, 15.17], [-4.95, 1.62, 15.75], [-13.2, -1.42, 15.75], [-14.85, -0.12, 16.32], [-13.2, -1.83, 17.89], [-3.3, 2.52, 18.46], [-14.85, -0.53, 18.46], [-3.3, 0.78, 19.03], [-14.85, -0.94, 20.6], [-4.95, 3.41, 21.17], [-3.3, 0.37, 21.17], [-4.95, 1.67, 21.75], [-13.2, -0.05, 23.32], [-13.2, -1.79, 23.89], [-4.95, 1.26, 23.89], [-6.6, 2.57, 24.46], [-4.95, 0.78, 26.04], [-14.83, -0.89, 26.62], [-3.3, 2.12, 26.6], [-4.93, 3.43, 27.15], [-3.23, 1.69, 28.77], [-6.89, 0.01, 29.25], [-4.91, 3.07, 29.3], [-6.45, 4.41, 29.76], [-9.9, -5.45, 7.1], [-9.9, -1.09, 7.7], [-11.55, -4.32, 7.7], [-9.9, -2.88, 8.12], [-11.55, -4.5, 9.85], [-11.55, -0.14, 10.41], [-9.9, -3.17, 10.31], [-11.55, -1.89, 10.91], [-9.9, -3.62, 12.46], [-9.9, -5.36, 13.03], [-11.55, -2.32, 13.03], [-9.9, -1.01, 13.61], [-11.55, -2.73, 15.17], [-11.55, -4.47, 15.75], [-9.9, -1.42, 15.75], [-11.55, -0.12, 16.32], [-9.9, -1.83, 17.89], [-9.9, -3.57, 18.46], [-11.55, -0.53, 18.46], [-9.9, -5.31, 19.03], [-11.55, -0.94, 20.6], [-11.55, -2.68, 21.17], [-9.9, -5.73, 21.17], [-11.55, -4.42, 21.75], [-9.9, -0.05, 23.32], [-9.9, -1.79, 23.89], [-1.65, 1.26, 23.89], [-3.3, 2.57, 24.46], [-1.65, 0.86, 26.01], [-11.57, -0.88, 26.56], [-9.9, -3.94, 26.56], [-11.55, -2.62, 27.12], [-9.88, -4.27, 28.73], [-2.88, -0.01, 29.39], [-11.55, -2.93, 29.25], [-13.2, -1.73, 29.81], [-13.2, 0.64, 7.1], [-6.6, -1.09, 7.7], [-8.25, -4.32, 7.7], [-6.6, -2.88, 8.12], [-8.25, -4.5, 9.85], [-8.25, -0.14, 10.41], [-6.6, -3.17, 10.31], [-8.25, -1.89, 10.91], [-6.6, -3.62, 12.46], [-13.2, 0.73, 13.03], [-8.25, -2.32, 13.03], [-6.6, -1.01, 13.61], [-8.25, -2.73, 15.17], [-8.25, -4.47, 15.75], [-6.6, -1.42, 15.75], [-8.25, -0.12, 16.32], [-6.6, -1.83, 17.89], [-6.6, -3.57, 18.46], [-8.25, -0.53, 18.46], [-13.2, 0.78, 19.03], [-8.25, -0.94, 20.6], [-8.25, -2.68, 21.17], [-13.2, 0.37, 21.17], [-8.25, -4.42, 21.75], [-6.6, -0.05, 23.32], [-6.6, -1.79, 23.89], [-8.25, -4.83, 23.89], [-9.9, -3.53, 24.46], [-14.84, 0.84, 26.03], [-8.28, -0.85, 26.5], [-6.58, -3.9, 26.6], [-8.27, -2.58, 27.02], [-13.43, 1.72, 28.69], [-16.3, -0.01, 28.98], [-8.3, -2.82, 29.12], [-9.93, -1.71, 30.02], [-14.16, 0.78, 43.31], [-8.55, -2.88, 39.57], [-14.23, 0.85, 35.77], [-8.33, -1.86, 32.22], [-6.9, 3.22, 43.31], [-1.29, -0.44, 39.57], [-6.69, 3.05, 35.7], [-0.69, -0.39, 31.83], [-9.54, -0.44, 43.31], [-10.53, 2.0, 39.57], [-9.63, -0.33, 36.07], [-9.38, 2.46, 32.13], [-2.28, 2.0, 43.31], [-13.17, -1.66, 39.57], [-2.24, 2.04, 35.45], [-12.13, -0.6, 31.82], [-4.92, -1.66, 43.31], [-5.91, 0.78, 39.57], [-4.87, -1.71, 35.94], [-4.91, -0.43, 31.58]], "largest_force_eV_per_A": 0.047}, "notes_on_the_results": {"warnings": ["The Fermi level has reached r²SCAN's own conduction band, whose carriers hold it back, so the barriers are less sure. The edges are read just behind the relaxed atoms.", "The joined cell has rearranged, moving an atom of K in K by 1.7 Å, and another search could end elsewhere."]}, "run_times": ["structure search with the learned potential PET-MAD and D3 (200 atoms): 389 s on 16 vCPUs (Intel Xeon).", "r²SCAN+rVV10 potentials and edges of a bulk crystal in our DFT code (4 atoms): 5 s on 16 vCPUs (AMD EPYC).", "HSE06 band edges of a bulk crystal in our DFT code (4 atoms): 9 s on 16 vCPUs (AMD EPYC).", "r²SCAN+rVV10 relaxation of a slab in our DFT code, 2 runs (180 to 200 atoms): 407 to 1,542 s each on 16 vCPUs (Intel Xeon).", "r²SCAN+rVV10 single point of a slab in our DFT code, 2 runs (180 to 200 atoms): 290 to 403 s each on 60 vCPUs (AMD EPYC, Intel Xeon).", "r²SCAN+rVV10 relaxation of a slab in our DFT code (20 atoms): 55 s on 16 vCPUs (Intel Xeon).", "r²SCAN+rVV10 single point of a slab in our DFT code (20 atoms): 115 s on 16 vCPUs (Intel Xeon)."]}